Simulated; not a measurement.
{"series": "Adsorption of the hydrides of C, N, O and F on amorphous HfO₂ with 6.7 OH per nm², beyond DFT", "what_changes": "the element", "about": "These values are gathered from the members' own records, and the series may have further members that aren't given here. A pair of members is compared in the methods that have both. The methods disagree on it if two put it in opposite orders, each by more than any stated margin, and it's otherwise too close to tell if one is within that margin. Signs are counted likewise. A percentage is null where the mean size is within the margin. Agreement between methods doesn't show that they're right.", "quantities": [{"quantity": "adsorption energy, in eV", "methods_and_checks": ["Plane-wave PAW DFT, with one adsorbate in a periodic slab's cell. A learned potential proposed the poses, r²SCAN+rVV10 relaxed the best, and the other functionals took its lowest structure, which they relaxed again on metals and left as it was elsewhere, so another form may be lower in them. Each value is for the lowest structure found in which the adsorbate stays whole, counted from the clean slab and the free adsorbate, and is negative for binding. A member that reacted in every start, or in effect in its lowest structure, is missing. Reactions weren't searched for and no barrier was calculated, so a member with no remark on a lower product may be only metastable too. Members can also differ in their cell, as each one's coverage shows, and unlike surfaces in their slab's thickness and in how fully they're ended. The methods beyond DFT are single points on r²SCAN+rVV10's structures. The RPA takes the whole slab and PBEsol's orbitals, and rSE adds renormalised single excitations. A CCSD(T)-corrected value is RPA+rSE's on the slab, or failing that r²SCAN+rVV10's, plus CCSD(T)'s difference from it on a capped cluster."], "members": [{"member": "CH4", "note": "0.8 per nm²; no bond to the surface, reaching below the outermost atoms; in r²SCAN+rVV10 its class is unchecked against measurements; in RPA+rSE its class is unchecked against measurements", "RPA+rSE": -0.27, "RPA": -0.19, "r²SCAN+rVV10": -0.29, "rev-vdW-DF2": -0.24, "RPBE-D3": -0.33, "HSE06-D3": -0.34, "ωB97M-V": -0.32}, {"member": "NH3", "note": "0.8 per nm²; N bonded to the surface's Hf at 2.42 Å, reaching below the outermost atoms; in r²SCAN+rVV10 its class is unchecked against measurements; in RPA+rSE its class is unchecked against measurements", "RPA+rSE": -1.06, "RPA": -0.94, "r²SCAN+rVV10": -1.06, "rev-vdW-DF2": -0.93, "RPBE-D3": -0.9, "HSE06-D3": -1.03, "ωB97M-V": -1.07}, {"member": "H2O", "note": "0.8 per nm²; O bonded to the surface's Hf at 2.33 Å, hydrogen-bonded, reaching below the outermost atoms; in r²SCAN+rVV10 its class is unchecked against measurements; in RPA+rSE its class is unchecked against measurements", "RPA+rSE": -0.93, "RPA": -0.77, "r²SCAN+rVV10": -0.96, "rev-vdW-DF2": -0.8, "RPBE-D3": -0.66, "HSE06-D3": -0.85, "ωB97M-V": -0.9}, {"member": "HF", "note": "0.8 per nm²; H bonded to the surface's O at 1.25 Å, hydrogen-bonded, with 1 F–H bond much stretched; the search also met a lower product of a reaction, at -1.55 eV in r²SCAN+rVV10; in r²SCAN+rVV10 its class is unchecked against measurements; its own record has a doubt; in RPA+rSE its class is unchecked against measurements", "RPA+rSE": -0.85, "RPA": -0.72, "r²SCAN+rVV10": -0.97, "rev-vdW-DF2": -0.91, "RPBE-D3": -0.76, "HSE06-D3": -0.95, "ωB97M-V": -0.81}], "agreement": {"margin": 0.05, "all methods": {"on_each_member's_sign": {"agree": 4, "disagree": 0}, "on_each_pair's_order": {"agree": 4, "disagree": 1, "too_close_to_tell": 1}}, "RPA against RPA+rSE": {"on_each_member's_sign": {"agree": 4, "disagree": 0}, "on_each_pair's_order": {"agree": 5, "disagree": 0, "too_close_to_tell": 1}, "mean_difference": 0.123, "mean_absolute_difference_as_percent_of_the_mean_size": 15.8, "mean_absolute_difference_in_changes_between_members_as_percent_of_their_mean_size": 10.2}, "r²SCAN+rVV10 against RPA+rSE": {"on_each_member's_sign": {"agree": 4, "disagree": 0}, "on_each_pair's_order": {"agree": 5, "disagree": 0, "too_close_to_tell": 1}, "mean_difference": -0.0425, "mean_absolute_difference_as_percent_of_the_mean_size": 5.5, "mean_absolute_difference_in_changes_between_members_as_percent_of_their_mean_size": 15.1}, "rev-vdW-DF2 against RPA+rSE": {"on_each_member's_sign": {"agree": 4, "disagree": 0}, "on_each_pair's_order": {"agree": 4, "disagree": 1, "too_close_to_tell": 1}, "mean_difference": 0.0575, "mean_absolute_difference_as_percent_of_the_mean_size": 11.3, "mean_absolute_difference_in_changes_between_members_as_percent_of_their_mean_size": 27.3}, "RPBE-D3 against RPA+rSE": {"on_each_member's_sign": {"agree": 4, "disagree": 0}, "on_each_pair's_order": {"agree": 5, "disagree": 1}, "mean_difference": 0.115, "mean_absolute_difference_as_percent_of_the_mean_size": 18.6, "mean_absolute_difference_in_changes_between_members_as_percent_of_their_mean_size": 43.3}, "HSE06-D3 against RPA+rSE": {"on_each_member's_sign": {"agree": 4, "disagree": 0}, "on_each_pair's_order": {"agree": 5, "disagree": 1}, "mean_difference": -0.015, "mean_absolute_difference_as_percent_of_the_mean_size": 9.0, "mean_absolute_difference_in_changes_between_members_as_percent_of_their_mean_size": 26.1}, "ωB97M-V against RPA+rSE": {"on_each_member's_sign": {"agree": 4, "disagree": 0}, "on_each_pair's_order": {"agree": 6, "disagree": 0}, "mean_difference": 0.0025, "mean_absolute_difference_as_percent_of_the_mean_size": 4.2, "mean_absolute_difference_in_changes_between_members_as_percent_of_their_mean_size": 12.7}}}]}